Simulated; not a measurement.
{"formula": "Rb3In(OH)6", "space_group": "R-3c", "property": "Bader charges", "method": {"name": "r²SCAN, with Bader's analysis of the density", "program": "our DFT code", "known_error": "In our tests on over 100 crystals, our DFT code's and VASP's mean charges of an element differed by 0.01 e in the median, and by about 0.3 e at most, in perchlorates, where our DFT code's match a calculation with all the electrons."}, "notes": ["A Bader charge is not an oxidation state: in a salt it's usually smaller, and in an alloy it also counts how the atoms share the space.", "Our own script averages the atoms' charges, and gives any maximum of the density on a bond between two like atoms of a non-metal or metalloid to those atoms.", "The remaining notes are on the crystal's structure and ground state.", "The gap in r²SCAN is typically 20 to 30% too narrow, by our tests."], "structure": {"cell": {"a": 11.394, "c": 11.565}, "sites": [["Rb", "18e", 0.3784, 0, 0.25], ["In", "6b", 0, 0, 0], ["O", "36f", 0.0136, 0.1627, 0.3896], ["H", "36f", 0.0557, 0.1559, 0.3197]], "relaxed_in": "r²SCAN", "starting_structure": "a guess, made by putting other elements into another crystal's structure, and relaxing or resizing it with learned potentials"}, "values": {"mean_charges_e": {"Rb": 0.87, "In": 1.96, "O": -1.27, "H": 0.51}, "mean_basin_volumes_Å3": {"Rb": 25.8, "In": 11.8, "O": 17.7, "H": 3.5}}, "ground_state": {"method": "r²SCAN", "program": "our DFT code", "energy_above_hull_meV_per_atom": 0, "magnetic_order": "none"}, "run_times": {"this_property": ["Our DFT code, r²SCAN single point with Bader charges (32 atoms, 100 k-points): 24 s on 16 vCPUs (Intel Xeon)."]}}